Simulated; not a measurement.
{"material": "F-43m AlSb(110) on I-42m Cu₂HgGeS₄(110)", "family": "junctions of semiconductors and insulators", "design": {"substrate": "Cu2HgGeS4", "film": "AlSb", "fit": 1}, "method": "One abrupt interface between two stoichiometric slabs in vacuum, at 0 K, with the film strained to the substrate. Indices are on the axes of each space group's standard setting. Each crystal was relaxed beforehand in r²SCAN+rVV10 in VASP. The learned potential PET-MAD ranked its faces and endings, and with D3 chose the arrangement, and but for magnetic metals and some other magnets set the film's thinning and inner displacements and each slab's far face, which DFT holds as they are. r²SCAN+rVV10 in our DFT code (PAW, 480 eV, dipole correction) relaxed up to 6 Å on each side of the interface, and the same atoms of each slab alone, for up to three pairs of endings. The values are those of the pair with the highest work of separation less the cost of its two cuts, which is the potential's less what the bare slabs gain in DFT. Band edges are those of the unstrained bulk crystals in HSE06, plus any spin–orbit shift from r²SCAN in VASP, lined up by the atoms' potentials in each slab's middle, and followed to the interface along any field there.", "check_against_measurements": {"summary": "The valence offsets were compared with published measurements on 103 pairs, whatever face was measured, and the conduction offsets on 40, many of them derived from measured gaps. They were 0.91 and 0.93 eV off (root mean square). Half of the valence offsets were within 0.38 eV, but 19 missed by over 1 eV, and the worst by 3.9 eV. Sorted afterwards, those with a face that is said to be made neutral by a partly filled plane, or with a warning of a field, did no better than predicting no change, and those with a gap of over 6 eV were about 1.2 eV off. The work and the dipole are unchecked. About a fifth of the library was added after this comparison: most of its magnets, ordered alloys and semimetals, every crystal of over 24 atoms, and those with Pr, Nd or a noble gas.", "properties": {"valence offset": {"bar": "missed, with a mean error in a change of 0.92 eV, against a bar of 0.35 and 1.76 for predicting no change", "least_change_taken_as_resolved": "0.95 eV"}, "conduction offset": {"bar": "missed, with a mean error in a change of 0.70 eV, against a bar of 0.35 and 1.42 for predicting no change", "least_change_taken_as_resolved": "0.95 eV"}}}, "known_limit": "Our DFT code often warns that a k-mesh, which is shifted off Γ, lacks the crystal's symmetry. For 107 bulk crystals with that warning, the HSE06 gaps were within 0.1 eV of VASP's. Its effect on the slabs is untested.", "warnings": ["Spin–orbit coupling may close or invert Cu₂HgGeS₄'s gap, which these edges don't allow for, so they may be out by a few tenths of an eV.", "Nothing tests how far the two crystals would react in time, or whether this interface could be grown. Other faces, endings or oxygen contents can give very different values."], "caution": "Some of these results are doubtful; see the notes after them.", "substrate": {"formula": "Cu2HgGeS4", "space_group": "I-42m", "lattice_lengths_A": [5.491, 5.491, 10.44], "face": "(110)", "cells_in_the_ending": 1, "outer_planes_before_relaxing": "CuS, HgGeS₂ at 1.9 Å (the cut goes through a plane of Cu₂S₂, and leaves it partly filled, with CuS)", "on_the_relaxed_bare_face": "each element's outermost atom lies at a depth of 0.0 Å for S, 0.8 Å for Cu, 1.9 Å for Ge and 2.4 Å for Hg", "hse06_gap_eV": 1.08, "r2scan_rvv10_gap_without_spin_orbit_coupling_eV": 0.31, "spin_orbit_coupling_included": true, "bare_ionisation_energy_eV": 6.09, "bare_electron_affinity_eV": 5.0}, "film": {"formula": "AlSb", "space_group": "F-43m", "lattice_lengths_A": [6.165, 6.165, 6.165], "face": "(110)", "cells_in_the_ending": 1, "outer_planes_before_relaxing": "AlSb, AlSb at 2.2 Å", "on_the_relaxed_bare_face": "each element's outermost atom lies at a depth of 0.0 Å for Sb and 0.8 Å for Al", "note": "The lattice lengths are the unstrained crystal's, and the bare levels the strained film's.", "hse06_gap_eV": 1.55, "r2scan_rvv10_gap_without_spin_orbit_coupling_eV": 1.45, "spin_orbit_coupling_included": true, "bare_ionisation_energy_eV": 5.07, "bare_electron_affinity_eV": 3.52}, "fit": "3 cells of AlSb(110) on 2 of Cu₂HgGeS₄(110), with [1-1-2] along [1-10], in 81.1 Å² and 162 atoms; the film is strained by +2.9% and −2.2% in the plane and −0.2% along its normal", "values": {"valence_offset_eV": 0.07, "conduction_offset_eV": 0.54, "work_of_separation_J_per_m2": 1.12, "shortest_distance_across_A": 2.26, "interface_dipole_eV": -0.94, "alignment": "between types I and II, as the two valence edges are nearly level"}, "standard_errors": {}, "definitions": {"valence_offset_eV": "The film's valence edge less the substrate's.", "conduction_offset_eV": "The film's conduction edge less the substrate's.", "work_of_separation_J_per_m2": "The energy to part the interface into two relaxed slabs, with the film still strained.", "shortest_distance_across_A": "The shortest distance between an atom of the substrate and one of the film.", "interface_dipole_eV": "How far joining raises the film's levels against the substrate's, from where a common vacuum level puts them."}, "search": ["the learned potential PET-MAD, with D3's dispersion, relaxed 32 placings, and has a work of separation of 1.14 J/m² for this one", "Cu₂HgGeS₄ ends, before relaxing and in one cell of its face, in CuS, HgGeS₂ at 1.9 Å (the cut goes through a plane of Cu₂S₂, and leaves it partly filled, with CuS)", "AlSb ends, before relaxing and in one cell of its face, in AlSb, AlSb at 2.2 Å"], "other_endings": [], "bonding": "shortest distance across 2.26 Å (Al–S, the film's atom first); contacts within 1.17 times their covalent radii and 0.7 Å of both atoms' shortest: Al–S 3.7 per nm² at 2.26–2.34 Å, Sb–Cu 2.5 per nm² at 2.46–2.53 Å, Sb–Hg 2.5 per nm² at 2.69–3.05 Å", "structure": {"cell_A": [[4.635, 6.231, 0.0], [-8.377, 6.231, 0.0], [0.0, 0.0, 60.48]], "symbols": "Cu S Hg Ge S S S Cu Cu S Hg Ge S S S Cu Cu S Hg Ge S S S Cu Cu S Hg Ge S S S Cu Cu S Hg Ge S S S Cu Cu S Hg Ge S S S Cu Cu S Hg Ge S S S Cu Cu S Hg Ge S S S Cu Cu S Hg Ge S S S Cu Cu S Hg Ge S S S Cu Cu S Hg Ge S S S Cu Cu S Hg Ge S S S Cu Al Sb Al Sb Al Sb Al Sb Al Sb Al Sb Al Sb Al Sb Al Sb Al Sb Al Sb Al Sb Al Sb Al Sb Al Sb Al Sb Al Sb Al Sb Al Sb Al Sb Al Sb Al Sb Al Sb Al Sb Al Sb Al Sb Al Sb Al Sb Al Sb Al Sb Al Sb Al Sb Al Sb", "substrate_atoms": 96, "positions_from_the_learned_potential_A": [[-4.66, 6.71, 7.71], [-2.72, 6.94, 6.92], [-5.64, 9.33, 9.32], [4.58, 6.24, 8.8], [-6.25, 6.87, 9.1], [-3.46, 10.24, 8.8], [-2.96, 7.06, 10.67], [-1.0, 3.14, 10.83], [1.45, 6.19, 10.95], [1.16, 3.95, 11.09], [-8.38, 6.23, 12.83], [-6.06, 9.35, 12.83], [-3.88, 9.9, 12.83], [-5.97, 7.1, 12.83], [1.18, 3.96, 14.58], [-5.12, 6.23, 14.78], [-0.94, 3.12, 14.78], [-3.01, 7.08, 14.97], [-6.06, 9.35, 16.72], [-8.38, 6.23, 16.72], [-6.2, 6.79, 16.72], [-3.65, 10.22, 16.72], [-3.01, 7.08, 18.46], [-0.94, 3.12, 18.66], [-5.12, 6.23, 18.66], [1.18, 3.96, 18.85], [0.0, 0.0, 20.6], [-6.06, 9.35, 20.6], [-3.88, 9.9, 20.6], [-5.97, 7.1, 20.6], [1.18, 3.96, 22.35], [-5.12, 6.23, 22.54], [-0.94, 3.12, 22.54], [-3.01, 7.08, 22.74], [-6.06, 9.35, 24.48], [0.0, 0.0, 24.48], [-6.2, 6.79, 24.48], [-3.65, 10.22, 24.48], [-2.87, 6.99, 26.35], [-0.97, 3.02, 26.4], [1.42, 6.06, 26.35], [1.17, 3.79, 26.64], [-0.49, 0.42, 28.98], [2.31, 3.2, 28.5], [-4.03, 10.31, 28.11], [-5.89, 7.28, 29.16], [0.93, 4.19, 29.97], [-2.76, 9.81, 29.79], [1.84, 6.71, 7.71], [-0.85, 0.71, 6.92], [-3.77, 3.1, 9.32], [-1.93, 6.24, 8.8], [0.25, 6.87, 9.1], [-1.59, 4.01, 8.8], [-1.09, 0.83, 10.67], [-2.87, 9.37, 10.83], [-5.05, 6.19, 10.95], [-0.72, 10.18, 11.09], [-1.87, 6.23, 12.83], [0.45, 9.35, 12.83], [-2.01, 3.67, 12.83], [0.54, 7.1, 12.83], [-0.69, 10.19, 14.58], [1.38, 6.23, 14.78], [-2.81, 9.35, 14.78], [3.5, 7.08, 14.97], [-4.19, 3.12, 16.72], [-1.87, 6.23, 16.72], [0.31, 6.79, 16.72], [-1.78, 3.98, 16.72], [3.5, 7.08, 18.46], [-2.81, 9.35, 18.66], [1.38, 6.23, 18.66], [-5.32, 3.96, 18.85], [-1.87, 6.23, 20.6], [-4.19, 3.12, 20.6], [-2.01, 3.67, 20.6], [0.54, 7.1, 20.6], [-5.32, 3.96, 22.35], [1.38, 6.23, 22.54], [-2.81, 9.35, 22.54], [-1.14, 0.84, 22.74], [0.45, 9.35, 24.48], [-1.87, 6.23, 24.48], [0.31, 6.79, 24.48], [-1.78, 3.98, 24.48], [3.51, 7.01, 26.27], [-2.9, 9.24, 26.41], [-4.82, 6.01, 26.05], [-0.8, 10.18, 26.56], [-1.37, 6.44, 29.57], [0.49, 9.29, 28.14], [-2.13, 3.94, 28.11], [0.58, 7.08, 28.23], [-0.61, 9.9, 29.99], [-0.96, 2.9, 29.7], [-3.31, 3.28, 52.76], [-2.73, 5.73, 53.56], [-1.49, 6.27, 51.24], [0.63, 4.67, 51.12], [-3.77, 3.17, 48.96], [-2.9, 5.73, 49.0], [-1.47, 6.28, 46.81], [0.64, 4.68, 46.81], [-3.78, 3.16, 44.63], [-2.92, 5.72, 44.63], [-1.47, 6.28, 42.46], [0.64, 4.68, 42.46], [-3.78, 3.16, 40.28], [-2.92, 5.72, 40.28], [-1.47, 6.28, 38.11], [0.64, 4.68, 38.11], [-3.71, 3.18, 35.99], [-2.94, 5.75, 35.95], [-1.45, 6.37, 33.83], [0.51, 4.61, 33.84], [-3.75, 3.29, 31.65], [-2.92, 5.86, 31.68], [-4.56, 7.43, 52.76], [-3.98, 9.89, 53.56], [-2.74, 10.42, 51.24], [-0.62, 8.82, 51.12], [-5.02, 7.32, 48.96], [-4.14, 9.88, 49.0], [-2.71, 10.43, 46.81], [-0.6, 8.83, 46.81], [-5.03, 7.32, 44.63], [-4.17, 9.87, 44.63], [-2.71, 10.43, 42.46], [-0.6, 8.83, 42.46], [-5.03, 7.32, 40.28], [-4.17, 9.87, 40.28], [-2.71, 10.43, 38.11], [-0.6, 8.83, 38.11], [-5.09, 7.31, 35.86], [-4.19, 9.85, 36.0], [-2.66, 10.42, 33.92], [-0.51, 8.88, 33.83], [-5.07, 7.42, 31.36], [-4.13, 9.82, 31.87], [2.57, 5.36, 52.76], [-1.48, 1.58, 53.56], [-0.24, 2.12, 51.24], [-6.5, 6.75, 51.12], [2.11, 5.25, 48.96], [-1.65, 1.57, 49.0], [-0.22, 2.12, 46.81], [-6.49, 6.76, 46.81], [2.1, 5.24, 44.63], [-1.67, 1.56, 44.63], [-0.22, 2.12, 42.46], [-6.49, 6.76, 42.46], [2.1, 5.24, 40.28], [-1.67, 1.56, 40.28], [-0.22, 2.12, 38.11], [-6.49, 6.76, 38.11], [2.07, 5.21, 35.93], [-1.66, 1.52, 35.93], [-0.27, 2.03, 33.7], [-6.49, 6.73, 33.61], [2.08, 4.99, 31.77], [-1.83, 1.4, 31.54]], "relaxed_positions_A": [[-4.66, 6.71, 7.71], [-2.72, 6.94, 6.92], [-5.64, 9.33, 9.32], [4.58, 6.24, 8.8], [-6.25, 6.87, 9.1], [-3.46, 10.24, 8.8], [-2.96, 7.06, 10.67], [-1.0, 3.14, 10.83], [1.45, 6.19, 10.95], [1.16, 3.95, 11.09], [-8.38, 6.23, 12.83], [-6.06, 9.35, 12.83], [-3.88, 9.9, 12.83], [-5.97, 7.1, 12.83], [1.18, 3.96, 14.58], [-5.12, 6.23, 14.78], [-0.94, 3.12, 14.78], [-3.01, 7.08, 14.97], [-6.06, 9.35, 16.72], [-8.38, 6.23, 16.72], [-6.2, 6.79, 16.72], [-3.65, 10.22, 16.72], [-3.01, 7.08, 18.46], [-0.94, 3.12, 18.66], [-5.12, 6.23, 18.66], [1.18, 3.96, 18.85], [0.0, 0.0, 20.6], [-6.06, 9.35, 20.6], [-3.88, 9.9, 20.6], [-5.97, 7.1, 20.6], [1.18, 3.96, 22.35], [-5.12, 6.23, 22.54], [-0.94, 3.12, 22.54], [-3.01, 7.08, 22.74], [-6.06, 9.35, 24.48], [0.0, 0.0, 24.48], [-6.2, 6.79, 24.48], [-3.65, 10.22, 24.48], [-2.87, 6.97, 26.37], [-0.96, 3.04, 26.43], [1.41, 6.05, 26.34], [1.17, 3.79, 26.65], [-0.51, 0.38, 28.95], [2.32, 3.21, 28.5], [-4.01, 10.3, 28.1], [-5.9, 7.28, 29.19], [0.91, 4.19, 29.99], [-2.79, 9.88, 29.85], [1.84, 6.71, 7.71], [-0.85, 0.71, 6.92], [-3.77, 3.1, 9.32], [-1.93, 6.24, 8.8], [0.25, 6.87, 9.1], [-1.59, 4.01, 8.8], [-1.09, 0.83, 10.67], [-2.87, 9.37, 10.83], [-5.05, 6.19, 10.95], [-0.72, 10.18, 11.09], [-1.87, 6.23, 12.83], [0.45, 9.35, 12.83], [-2.01, 3.67, 12.83], [0.54, 7.1, 12.83], [-0.69, 10.19, 14.58], [1.38, 6.23, 14.78], [-2.81, 9.35, 14.78], [3.5, 7.08, 14.97], [-4.19, 3.12, 16.72], [-1.87, 6.23, 16.72], [0.31, 6.79, 16.72], [-1.78, 3.98, 16.72], [3.5, 7.08, 18.46], [-2.81, 9.35, 18.66], [1.38, 6.23, 18.66], [-5.32, 3.96, 18.85], [-1.87, 6.23, 20.6], [-4.19, 3.12, 20.6], [-2.01, 3.67, 20.6], [0.54, 7.1, 20.6], [-5.32, 3.96, 22.35], [1.38, 6.23, 22.54], [-2.81, 9.35, 22.54], [-1.14, 0.84, 22.74], [0.45, 9.35, 24.48], [-1.87, 6.23, 24.48], [0.31, 6.79, 24.48], [-1.78, 3.98, 24.48], [3.51, 7.01, 26.29], [-2.89, 9.21, 26.38], [-4.82, 5.99, 26.04], [-0.81, 10.18, 26.57], [-1.38, 6.45, 29.53], [0.48, 9.28, 28.13], [-2.14, 3.94, 28.13], [0.61, 7.07, 28.23], [-0.63, 9.86, 29.99], [-0.96, 2.87, 29.67], [-3.31, 3.27, 52.77], [-2.73, 5.73, 53.57], [-1.49, 6.26, 51.26], [0.63, 4.66, 51.13], [-3.77, 3.16, 48.98], [-2.89, 5.72, 49.01], [-1.46, 6.27, 46.82], [0.65, 4.67, 46.82], [-3.78, 3.16, 44.65], [-2.92, 5.71, 44.65], [-1.46, 6.27, 42.47], [0.65, 4.67, 42.47], [-3.78, 3.16, 40.3], [-2.92, 5.71, 40.3], [-1.46, 6.27, 38.12], [0.65, 4.67, 38.12], [-3.72, 3.17, 35.99], [-2.94, 5.75, 35.96], [-1.45, 6.37, 33.82], [0.53, 4.62, 33.84], [-3.73, 3.29, 31.62], [-2.92, 5.86, 31.66], [-4.56, 7.43, 52.77], [-3.97, 9.88, 53.57], [-2.74, 10.42, 51.26], [-0.62, 8.82, 51.13], [-5.01, 7.32, 48.98], [-4.14, 9.88, 49.01], [-2.71, 10.43, 46.82], [-0.6, 8.83, 46.82], [-5.03, 7.31, 44.65], [-4.17, 9.87, 44.65], [-2.71, 10.43, 42.47], [-0.6, 8.83, 42.47], [-5.03, 7.31, 40.3], [-4.17, 9.87, 40.3], [-2.71, 10.43, 38.12], [-0.6, 8.83, 38.12], [-5.09, 7.31, 35.88], [-4.18, 9.85, 36.01], [-2.67, 10.41, 33.93], [-0.5, 8.88, 33.82], [-5.09, 7.41, 31.38], [-4.15, 9.8, 31.9], [2.57, 5.35, 52.77], [-1.48, 1.57, 53.57], [-0.24, 2.11, 51.26], [-6.5, 6.74, 51.13], [2.11, 5.24, 48.98], [-1.64, 1.57, 49.01], [-0.22, 2.12, 46.82], [-6.48, 6.75, 46.82], [2.1, 5.23, 44.65], [-1.67, 1.56, 44.65], [-0.22, 2.12, 42.47], [-6.48, 6.75, 42.47], [2.1, 5.23, 40.3], [-1.67, 1.56, 40.3], [-0.22, 2.12, 38.12], [-6.48, 6.75, 38.12], [2.08, 5.21, 35.95], [-1.66, 1.52, 35.94], [-0.27, 2.03, 33.7], [-6.49, 6.72, 33.63], [2.08, 5.0, 31.76], [-1.8, 1.37, 31.53]], "largest_force_eV_per_A": 0.037}, "notes_on_the_results": {"warnings": ["Cu₂HgGeS₄'s bare levels, and so the dipole, are those of its partly filled plane, and may be far from a real surface's. So may the line-up, where the crystals hardly bond.", "The joined cell has rearranged, moving an atom of Hg in Cu₂HgGeS₄ by 1.3 Å, and another search could end elsewhere.", "The crystals have begun to react or mix, and the values include that. These atoms have lost at least half of their shortest bonds to their own crystal, and are bonded to the other: 1 S of Cu₂HgGeS₄ (from Cu to Al)."]}, "run_times": ["structure search with the learned potential PET-MAD and D3 (162 atoms): 313 s on 16 vCPUs (AMD EPYC).", "r²SCAN+rVV10 potentials and edges of a bulk crystal in our DFT code, 2 runs (2 to 8 atoms): 6 to 8 s each on 16 vCPUs (AMD EPYC).", "HSE06 band edges of a bulk crystal in our DFT code, 2 runs (2 to 8 atoms): 14 to 15 s each on 16 vCPUs (AMD EPYC).", "r²SCAN+rVV10 relaxation of a slab in our DFT code, 3 runs (66 to 162 atoms): 25 to 593 s each on 16 vCPUs (AMD EPYC, Intel Xeon).", "r²SCAN+rVV10 single point of a slab in our DFT code, 3 runs (66 to 162 atoms): 34 to 239 s each on 16 vCPUs (AMD EPYC)."]}